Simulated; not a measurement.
{"material": "Pm-3n V₃Si(111) on P6₃/mmc WSe₂(0001)", "family": "metals on semiconductors and insulators", "design": {"substrate": "WSe2", "film": "V3Si", "fit": 1}, "method": "One abrupt interface between two stoichiometric slabs in vacuum, at 0 K, with the film strained to the substrate. Indices are on the axes of each space group's standard setting. Each crystal was relaxed beforehand in r²SCAN+rVV10 in VASP. The learned potential PET-MAD ranked its faces and endings, and with D3 chose the arrangement, and but for magnetic metals and some other magnets set the film's thinning and inner displacements and each slab's far face, which DFT holds as they are. r²SCAN+rVV10 in our DFT code (PAW, 480 eV, dipole correction) relaxed up to 6 Å on each side of the interface, and the same atoms of each slab alone, for up to three pairs of endings. The values are those of the pair with the highest work of separation less the cost of its two cuts, which is the potential's less what the bare slabs gain in DFT. Band edges are those of the unstrained bulk crystals in HSE06, plus any spin–orbit shift from r²SCAN in VASP, lined up by the atoms' potentials in each slab's middle, and followed to the interface along any field there.", "check_against_measurements": {"summary": "The barriers were compared with published measurements on 249 pairs, whatever face was measured and with a pair's two barriers related by its measured gap, and were 0.45 eV off for electrons and 0.53 for holes (root mean square), with the largest misses on wide gaps. Their differences between two substrates under one metal beat predicting none, though for electrons only narrowly without the gaps of over 5 eV, but those between two metals on one substrate didn't: they were 0.44 eV off against 0.38, though 70% of those measured at 0.2 eV or more had the right sign. The works were compared with those of 62 pairs, mostly from liquid drops on ceramics or glass and then raised by 28% (the median by which the solid metals' calculated surface energies exceed their liquids' measured surface tensions), and were 0.76 J/m² too high on average, most of all on nitrides, SiC and diamond, and their differences were worse than predicting none (1.04 against 0.54 J/m²). The dipole is unchecked. Where two metals' barriers were calculated to differ by 0.65 eV or more, the measured difference was typically a third of that, so a ranking of metals is the calculation's, and may not hold in real contacts. The 25 electron barriers that were calculated at 0.6 eV or less, with 1.5 eV or more for holes, were 0.5 eV too low on average. About a fifth of the library was added after this comparison: most of its magnets, ordered alloys and semimetals, every crystal of over 24 atoms, and those with Pr, Nd or a noble gas. Eleven electron barriers with those metals, seven of them Cr's, were then 0.77 eV off, or 0.43 without Cr on BN, which was 2.2 eV too low. Three more were stopped unfinished.", "properties": {"electron barrier": {"bar": "missed, with an error in a change of substrate of 0.63 eV, against a bar of 0.40 and 1.31 for predicting no change", "least_change_taken_as_resolved": "0.65 eV"}, "hole barrier": {"bar": "missed, with an error in a change of substrate of 0.80 eV, against a bar of 0.40 and 1.71 for predicting no change", "least_change_taken_as_resolved": "0.8 eV"}}, "failed": {"a barrier's change between two metals on one substrate": "an error of 0.44 eV, against a bar of 0.40 and 0.38 for predicting no change", "work of separation": "an error in a change of 1.04 J/m², against a bar of 0.45 and 0.54 for predicting no change"}}, "known_limit": "Against measurements of liquid metals on crystals with a gap, this method's works of separation did worse than predicting no change. They are those of ideal, clean faces, and can be many times the measured ones, above all on diamond, SiC and nitrides.", "warnings": ["V₃Si is taken to have no magnetic order, and so has no spin here, whether or not r²SCAN would give it a moment.", "Nothing tests how far the two crystals would react in time, or whether this interface could be grown. Other faces, endings or oxygen contents can give very different values."], "substrate": {"formula": "WSe2", "space_group": "P6_3/mmc", "lattice_lengths_A": [3.299, 3.299, 13.083], "face": "(0001)", "cells_in_the_ending": 1, "outer_planes_before_relaxing": "Se, W at 1.7 Å", "on_the_relaxed_bare_face": "each element's outermost atom lies at a depth of 0.0 Å for Se and 1.7 Å for W", "hse06_gap_eV": 1.42, "r2scan_rvv10_gap_without_spin_orbit_coupling_eV": 1.12, "spin_orbit_coupling_included": true, "bare_ionisation_energy_eV": 5.12, "bare_electron_affinity_eV": 3.7}, "film": {"formula": "V3Si", "space_group": "Pm-3n", "lattice_lengths_A": [4.673, 4.673, 4.673], "face": "(111)", "cells_in_the_ending": 1, "outer_planes_before_relaxing": "V₃, Si at 0.7 Å, V₃ at 1.3 Å, Si at 2.0 Å", "on_the_relaxed_bare_face": "each element's outermost atom lies at a depth of 0.0 Å for V and 0.6 Å for Si", "note": "The lattice lengths are the unstrained crystal's, and the bare levels the strained film's.", "bare_work_function_eV": 3.91}, "fit": "1 cell of V₃Si(111) on 4 of WSe₂(0001), with [1-10] along [11-20], in 37.7 Å² and 84 atoms; the film is strained by −0.2% and −0.2% in the plane and +0.2% along its normal", "values": {"electron_barrier_eV": 0.82, "hole_barrier_eV": 0.6, "work_of_separation_J_per_m2": 1.16, "shortest_distance_across_A": 2.45, "interface_dipole_eV": -0.61}, "standard_errors": {}, "definitions": {"electron_barrier_eV": "The substrate's conduction edge less the Fermi level.", "hole_barrier_eV": "The Fermi level less the substrate's valence edge.", "work_of_separation_J_per_m2": "The energy to part the interface into two relaxed slabs, with the film still strained.", "shortest_distance_across_A": "The shortest distance between an atom of the substrate and one of the film.", "interface_dipole_eV": "How far joining raises the film's levels against the substrate's, from where a common vacuum level puts them."}, "search": ["the learned potential PET-MAD, with D3's dispersion, relaxed 32 placings of 2 pairs of endings, and has a work of separation of 1.69 J/m² for this one", "WSe₂ ends, before relaxing and in one cell of its face, in Se, W at 1.7 Å", "V₃Si ends, before relaxing and in one cell of its face, in V₃, Si at 0.7 Å, V₃ at 1.3 Å, Si at 2.0 Å"], "other_endings": ["in the same DFT with V₃Si ending in Si, V₃ at 0.7 Å, Si at 1.3 Å, V₃ at 2.0 Å, which ranks 0.23 J/m² behind: electron barrier 0.46 eV, hole barrier 0.95 eV, dipole −0.07 eV and work of separation 0.93 J/m², with a bare work function of 4.09 eV for V₃Si and Si–Se nearest across (its joined cell's furthest atom, of Si, moved 0.34 Å)"], "bonding": "shortest distance across 2.45 Å (V–Se, the film's atom first); contacts within 1.17 times their covalent radii and 0.7 Å of both atoms' shortest: V–Se 23.9 per nm² at 2.45–3.08 Å", "structure": {"cell_A": [[6.599, 0.0, 0.0], [-3.299, 5.715, 0.0], [0.0, 0.0, 50.4]], "symbols": "Se W Se Se W Se Se W Se Se W Se Se W Se Se W Se Se W Se Se W Se Se W Se Se W Se Se W Se Se W Se Se W Se Se W Se Se W Se Se W Se Si V V V Si V V V Si V V V Si V V V Si V V V Si V V V Si V V V Si V V V Si V V V", "substrate_atoms": 48, "positions_from_the_learned_potential_A": [[1.66, 0.95, 7.14], [0.0, 1.9, 8.8], [1.65, 0.95, 10.46], [-0.0, 1.9, 13.78], [1.65, 0.95, 15.44], [-0.0, 1.9, 17.11], [1.65, 0.95, 20.32], [-0.0, 1.9, 21.99], [1.65, 0.95, 23.65], [-0.01, 1.94, 26.77], [1.46, 1.11, 28.64], [0.14, 1.98, 30.66], [0.01, 3.8, 7.14], [-1.65, 4.76, 8.8], [0.0, 3.8, 10.46], [-1.65, 4.76, 13.78], [-0.0, 3.81, 15.44], [-1.65, 4.76, 17.11], [-0.0, 3.81, 20.32], [-1.65, 4.76, 21.99], [-0.0, 3.81, 23.65], [-1.67, 4.81, 27.01], [-0.16, 3.61, 28.65], [-1.72, 4.86, 30.3], [4.96, 0.95, 7.14], [3.3, 1.9, 8.8], [4.95, 0.95, 10.46], [3.3, 1.9, 13.78], [4.95, 0.95, 15.44], [3.3, 1.9, 17.11], [4.95, 0.95, 20.32], [3.3, 1.9, 21.99], [4.95, 0.95, 23.65], [3.3, 1.82, 26.99], [5.12, 1.17, 28.65], [3.28, 1.79, 30.33], [3.31, 3.8, 7.14], [1.65, 4.76, 8.8], [3.3, 3.8, 10.46], [1.65, 4.76, 13.78], [3.3, 3.81, 15.44], [1.65, 4.76, 17.11], [3.3, 3.81, 20.32], [1.65, 4.76, 21.99], [3.3, 3.81, 23.65], [1.64, 4.75, 27.11], [3.39, 3.68, 28.64], [1.63, 4.77, 30.14], [1.54, 0.86, 43.26], [5.55, 1.28, 42.69], [-0.83, 4.12, 42.69], [3.2, 2.89, 42.69], [1.54, 4.67, 41.93], [0.63, 2.27, 41.45], [-2.52, 5.08, 41.45], [3.22, 0.94, 41.45], [4.84, 2.76, 40.72], [2.38, 3.2, 40.06], [5.69, 0.41, 40.06], [-0.15, 4.68, 40.06], [1.54, 0.86, 39.42], [4.02, 4.2, 38.73], [4.01, 1.33, 38.73], [-0.1, 2.76, 38.73], [1.54, 4.67, 38.08], [-0.93, 5.15, 37.4], [2.37, 2.29, 37.4], [-0.1, 0.86, 37.4], [4.84, 2.76, 36.71], [4.0, 0.38, 36.06], [0.73, 3.22, 36.06], [3.21, 4.68, 36.06], [1.54, 0.86, 35.35], [5.72, 1.29, 34.74], [-0.91, 4.26, 34.75], [3.12, 2.74, 34.75], [1.55, 4.66, 34.08], [0.8, 2.32, 33.27], [-2.64, 5.18, 33.28], [3.19, 0.77, 33.31], [4.83, 2.78, 33.05], [2.62, 3.43, 32.12], [5.37, 0.49, 32.16], [-0.05, 4.38, 32.11]], "relaxed_positions_A": [[1.66, 0.95, 7.14], [0.0, 1.9, 8.8], [1.65, 0.95, 10.46], [0.0, 1.9, 13.78], [1.65, 0.95, 15.44], [0.0, 1.9, 17.11], [1.65, 0.95, 20.32], [0.0, 1.9, 21.99], [1.65, 0.95, 23.65], [0.04, 1.97, 26.71], [1.5, 1.11, 28.58], [0.21, 1.99, 30.68], [0.01, 3.8, 7.14], [-1.65, 4.76, 8.8], [0.0, 3.8, 10.46], [-1.65, 4.76, 13.78], [0.0, 3.81, 15.44], [-1.65, 4.76, 17.11], [0.0, 3.81, 20.32], [-1.65, 4.76, 21.99], [0.0, 3.81, 23.65], [-1.56, 4.84, 26.94], [-0.0, 3.64, 28.59], [-1.6, 4.88, 30.2], [4.96, 0.95, 7.14], [3.3, 1.9, 8.8], [4.95, 0.95, 10.46], [3.3, 1.9, 13.78], [4.95, 0.95, 15.44], [3.3, 1.9, 17.11], [4.95, 0.95, 20.32], [3.3, 1.9, 21.99], [4.95, 0.95, 23.65], [3.37, 1.92, 26.97], [5.23, 1.15, 28.61], [3.33, 1.93, 30.18], [3.31, 3.8, 7.14], [1.65, 4.76, 8.8], [3.3, 3.8, 10.46], [1.65, 4.76, 13.78], [3.3, 3.81, 15.44], [1.65, 4.76, 17.11], [3.3, 3.81, 20.32], [1.65, 4.76, 21.99], [3.3, 3.81, 23.65], [1.65, 4.84, 27.0], [3.38, 3.88, 28.55], [1.66, 4.84, 30.18], [1.47, 0.79, 43.37], [5.49, 1.22, 42.79], [-0.89, 4.06, 42.79], [3.13, 2.82, 42.79], [1.48, 4.6, 42.04], [0.56, 2.21, 41.55], [-2.59, 5.01, 41.55], [3.16, 0.88, 41.55], [4.77, 2.7, 40.83], [2.31, 3.14, 40.17], [5.63, 0.35, 40.17], [-0.21, 4.61, 40.17], [1.48, 0.79, 39.52], [3.95, 4.14, 38.83], [3.95, 1.27, 38.83], [-0.17, 2.7, 38.83], [1.48, 4.6, 38.18], [-1.0, 5.08, 37.5], [2.3, 2.22, 37.5], [-0.17, 0.79, 37.5], [4.78, 2.7, 36.8], [3.93, 0.32, 36.13], [0.66, 3.14, 36.13], [3.15, 4.61, 36.13], [1.47, 0.8, 35.48], [5.65, 1.22, 34.82], [-0.96, 4.19, 34.83], [3.05, 2.68, 34.82], [1.48, 4.58, 34.17], [0.73, 2.26, 33.33], [-2.71, 5.09, 33.42], [3.16, 0.69, 33.41], [4.77, 2.72, 33.09], [2.54, 3.36, 32.17], [5.36, 0.42, 32.23], [-0.13, 4.42, 32.19]], "largest_force_eV_per_A": 0.062}, "run_times": ["structure search with the learned potential PET-MAD and D3 (84 atoms): 113 s on 16 vCPUs (Intel Xeon).", "r²SCAN+rVV10 potentials and edges of a bulk crystal in our DFT code (6 atoms): 6 s on 16 vCPUs (AMD EPYC).", "HSE06 band edges of a bulk crystal in our DFT code (6 atoms): 15 s on 16 vCPUs (AMD EPYC).", "r²SCAN+rVV10 relaxation of a slab in our DFT code, 5 runs (36 to 84 atoms): 42 to 982 s each on 16 vCPUs (AMD EPYC).", "r²SCAN+rVV10 single point of a slab in our DFT code, 5 runs (36 to 84 atoms): 24 to 325 s each on 16 vCPUs (AMD EPYC, Intel Xeon)."]}